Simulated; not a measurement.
{"series": "The (10-10) films of NbSi2 (C40) with both faces ending in Si that, as cut, lies 0.66 Å above the next layer, of Si", "what_changes": "the thickness", "about": "These values are gathered from the members' own records, and the series may have further members that aren't given here. A pair of members is compared in the methods that have both. The methods disagree on it if two put it in opposite orders, each by more than any stated margin, and it's otherwise too close to tell if one is within that margin. Signs are counted likewise. A percentage is null where the mean size is within the margin. Agreement between methods doesn't show that they're right.", "quantities": [{"quantity": "the ballistic conductance per area along [1-210], in 1/(fΩ m²)"}, {"quantity": "the ballistic conductance per area along [0001], in 1/(fΩ m²)"}, {"quantity": "the excess energy over the bulk and any surplus element, for the nominal surface, as a mean of both faces, in J/m²", "methods_and_checks": ["Plane-wave DFT in VASP, for perfect, free-standing cuts through the crystal, relaxed in r²SCAN in their shortest repeat, and scaled to each other method's lattice. PBEsol+SOC has spin–orbit coupling. Sizes are nominal. The ballistic conductance counts the open channels at 300 K, and isn't a resistivity. It hasn't been checked against measurements."], "members": [{"member": "0.37 nm, of Nb2Si6", "r²SCAN": 1.67, "PBEsol": 1.78, "RPBE": 1.46}, {"member": "0.79 nm, of Nb5Si12", "r²SCAN": 1.97, "PBEsol": 2.03, "RPBE": 1.72}, {"member": "1.20 nm, of Nb8Si18", "r²SCAN": 1.98, "PBEsol": 2.05, "RPBE": 1.73}, {"member": "1.62 nm, of Nb11Si24", "r²SCAN": 1.97, "PBEsol": 2.04, "RPBE": 1.72}], "agreement": {"margin": 0.03, "all methods": {"on_each_member's_sign": {"agree": 4, "disagree": 0}, "on_each_pair's_order": {"agree": 3, "disagree": 0, "too_close_to_tell": 3}}, "PBEsol against r²SCAN": {"on_each_member's_sign": {"agree": 4, "disagree": 0}, "on_each_pair's_order": {"agree": 3, "disagree": 0, "too_close_to_tell": 3}, "mean_difference": 0.0775, "mean_absolute_difference_as_percent_of_the_mean_size": 4.1, "mean_absolute_difference_in_changes_between_members_as_percent_of_their_mean_size": 16.1}, "RPBE against r²SCAN": {"on_each_member's_sign": {"agree": 4, "disagree": 0}, "on_each_pair's_order": {"agree": 3, "disagree": 0, "too_close_to_tell": 3}, "mean_difference": -0.24, "mean_absolute_difference_as_percent_of_the_mean_size": 12.6, "mean_absolute_difference_in_changes_between_members_as_percent_of_their_mean_size": 12.9}}}]}